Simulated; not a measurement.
{"what": "One Ar atom of 50 eV hits bare Si(100), with buckled dimers (p(2×2)), after adding 13.5 F per nm², at 75° from the normal, as an ion from a plasma would", "aimed_at": "point 2 of an evenly scattered sequence, travelling at 36° from the x axis", "series": "Other records change one of the energy, the projectile, the angle, the aim and the surface.", "method": "Born–Oppenheimer dynamics on r²SCAN forces from plane-wave PAW DFT in VASP, at a cutoff of 400 eV, with the PAW files Si_GW, H_GW, F_GW_new and Ar_GW, the Γ point, Gaussian smearing of 0.08 eV and no dipole correction. Our script moved the atoms by velocity Verlet, with a varying time step. The slab was relaxed in r²SCAN, to forces of 0.04 eV/Å, and starts at rest, with no thermal or zero-point motion. The Ar arrives as a neutral atom with 50 eV far from the surface, and stands for an ion that has been neutralised on its way in. The atoms at the slab's back are on weak springs, with friction and a mass of at least 16 daltons, so that they take up the shock as a deep solid would. Atoms over 6.1 Å to the side of the first contact have a weaker friction, which takes up what would have spread sideways, unless the projectile has touched them or they're off their sites. Spin-polarised states are tried as atoms come loose. They're also tried every 70 steps while a bond is broken. If a trial's state is lower, and the atom or group that gains the moment is loose, that gets the difference back as motion, having been pulled back by too high a state. Otherwise the difference is lost. Whatever comes clear of the slab is taken out of the cell, and its energy is corrected for the rest of its way by calculating it and the slab apart. The run ends 60 fs after the last atom had 1 eV or was on its way out, or at a limit of time or steps. It goes on for up to 510 fs after the hardest collision while a halogen, or a projectile heavier than He, is driven in and most of the energy is potential, since it may then rebound. If a bond has changed, an atom other than H is over 2 Å from its place, or the slab has gained or lost an atom, it's then relaxed with its back held, which is a sudden quench.", "surface": "The slab was cut from the bulk crystal, with 7 atomic layers and an H-capped back. The lowest 2 layers and their H are held. The p(2×2) buckling stands in for the real face's closely related c(4×2). The modified layer is the lowest of 15,369 structures that a search on learned potentials tried, of which r²SCAN+rVV10 in our DFT code relaxed and ranked the best. It needn't be the form that a plasma leaves. For this impact it was repeated sideways, to 2 times the area. The cell is Si₁₁₂F₃₂H₃₂, over 236 Å², and 10.9 Å thick. Here only 64 atoms count as its back, and the rest are free. Before the impact, as judged by distance, 32 of the cell's 32 F atoms are already bonded to the host (as 4 SiF, 8 SiF₂ and 4 SiF₃).", "known_errors": "This is one trajectory, and no yield or mean. The first collision changes smoothly with the aim and the energy, but what leaves and what damage stays can change wholly with a shift of a few tenths of an Å, as a real surface's vibrations would bring. The surface is undamaged, where one under a plasma is soon disordered. The electrons stay in their ground state, so an ion's neutralisation energy and any heating of the electrons are left out. Along the part of its path that lies no more than 1 Å outside the slab, Lindhard and Scharff's formula puts the projectile's loss to them at 1.7 eV (3% of its energy), which is only a rough guide for so slow an atom. The usual cells' sizes and frictions were tested with the learned potential NEP89 and a ZBL repulsion, on 780 impacts of Ar at 25 to 75 eV on 13 surfaces, against cells of about 800 to 1,500 atoms, which for the amorphous ones were wider but no deeper. The projectile's fate was the same in 97%, and the energy that it kept differed by a mean 0.4% of the impact's. Where either cell lost an atom off its top, both lost as many in about 70%. The counts of broken bonds differed by 28% of their mean. This sort of impact hasn't been checked against measurements.", "depths": "Depths count down from the host's top, which is the highest atom of its own elements in the slab at rest, outside any loose molecule, and are negative above that. Bonds are judged by distance.", "first_atoms_near_the_line_of_flight_in_r²SCAN": [{"atom": "F", "depth_Å": -0.7, "off_the_line_by_Å": 0.6, "bonded_to": "1 Si", "its_shortest_bond_Å": 1.6, "Bader_charge_e": -0.83}, {"atom": "Si", "depth_Å": 0.78, "off_the_line_by_Å": 1.95, "bonded_to": "3 Si and 1 F", "its_shortest_bond_Å": 1.6, "Bader_charge_e": 0.84}, {"atom": "F", "depth_Å": -0.5, "off_the_line_by_Å": 0.37, "bonded_to": "1 Si", "its_shortest_bond_Å": 1.59, "Bader_charge_e": -0.83}, {"atom": "Si", "depth_Å": 1.02, "off_the_line_by_Å": 1.31, "bonded_to": "2 Si and 2 F", "its_shortest_bond_Å": 1.59, "Bader_charge_e": 1.44}], "outcome_in_r²SCAN": "The Ar is reflected, and keeps 28.37 eV (56.7% of its energy). Nothing else leaves within 554 fs. Once relaxed, atoms of the slab that have moved by over 1 Å: 1 F (it began 0.7 Å above the host's top). The furthest move is 10.87 Å. Bonds between its remaining atoms that are broken: 1 Si–F and 1 Si–Si. New ones: 2 Si–F (1.73 to 1.77 Å).", "the_trajectory_in_r²SCAN": {"fs": 554, "steps": 290, "the_projectile's_greatest_depth_Å": -1.7, "its_closest_approaches_Å": {"F": 1.49, "Si": 2.53}, "falls_to_a_lower_electronic_state": ["0.29 eV at 186 fs"], "what_came_clear": [{"what": "Ar", "through": "the top", "clear_after_fs": 122, "kinetic_energy_far_away_eV": 28.37, "degrees_from_the_normal": 71, "turned_by_degrees": 36, "cost_of_the_rest_of_its_way_when_taken_out_eV": 0.02}], "greatest_kinetic_energy_of_one_of_the_slab's_atoms_eV": {"Si": {"in_the_trajectory": 3.05, "from_a_head-on_collision_of_two_free_atoms": 48.48}, "F": {"in_the_trajectory": 17.5, "from_a_head-on_collision_of_two_free_atoms": 43.68}}, "where_the_energy_is_at_the_end_eV": {"the_motion_of_all_that_left": 28.37, "the_motion_of_all_that_stayed": 2.69, "potential_energy": 5.64, "taken_up_by_friction": 13.19, "lost_in_changes_of_electronic_state": 0.29, "lost_by_the_total's_error": -0.18}, "some_steps": {"columns": ["fs", "the projectile's depth, Å", "its kinetic energy, eV", "its nearest atom, Å", "the slab's kinetic energy, eV", "the potential energy, eV"], "rows": [[0.8, -3.99, 50.02, "F 3.29", 0.0, -0.01], [5.0, -3.82, 50.01, "F 3.13", 0.0, -0.01], [9.2, -3.65, 50.02, "F 3.10", 0.0, -0.01], [13.4, -3.49, 50.03, "F 3.21", 0.0, -0.02], [17.6, -3.32, 50.04, "F 3.43", 0.0, -0.03], [21.7, -3.15, 50.05, "F 3.22", 0.0, -0.02], [25.9, -2.98, 50.02, "F 2.87", 0.0, 0.01], [30.1, -2.81, 49.96, "F 2.65", 0.0, 0.07], [51.1, -2.04, 48.41, "F 2.19", 0.36, 1.27], [66.9, -1.7, 33.32, "F 1.49", 5.72, 11.03], [69.0, -1.71, 29.9, "F 1.54", 10.47, 9.68], [90.7, -2.39, 28.29, "F 2.65", 15.93, 5.76], [118.4, -3.44, 28.39, "F 3.39", 14.4, 6.83], [160.4, null, null, null, 9.16, 11.11], [535.8, null, null, null, 2.95, 5.71]]}}, "the_hardest_collision": {"about": "The step with the greatest force on the projectile, before anything had left. Its potential energy counts from the slab at rest and the projectile far away, and is a single point in each method on r²SCAN's structures. ", "fs": 66.9, "depth_Å": -1.7, "nearest_atom": "F", "distance_Å": 1.49, "r²SCAN_force_eV_per_Å": 31.3, "the_projectile's_kinetic_energy_eV": 33.32, "potential_energy_eV": {"r²SCAN": 11.03, "r²SCAN+rVV10": 10.89, "PBEsol": 10.37, "RPBE": 11.37}, "the_methods'_spread": "1.00 eV, which is 2% of the impact's energy"}, "afterwards": {"about": "The slab was relaxed in r²SCAN to forces of 0.06 eV/Å, which can leave a few tenths of an eV of strain. The lasting energy is that of this slab, and of each atom or group that was taken out, relaxed and at rest, over the untouched slab's and the free projectile's. The other methods' are single points on r²SCAN's structures. One k-point couples the damage to its periodic images, so each method's value includes +0.17 eV, by which a shifted 2×2 mesh changes r²SCAN's on the same structures. Each atom's places are those of its periodic image that began nearest the first contact, which needn't be the one that was pushed.", "lasting_energy_eV (negative is downhill)": {"r²SCAN": 3.29, "r²SCAN+rVV10": 3.27, "PBEsol": 2.97, "RPBE": 3.19}, "methods_on_its_sign": "they agree", "starting_places_with_no_like_atom_within_1_Å": "1 F", "the_furthest_moves_of_over_1_Å": ["F from 5.59 3.58 0.70 to 14.40 5.62 -5.34"]}, "starting_structure": {"about": "36 atoms at and beneath the first contact, relaxed in r²SCAN. All places are in Cartesian Å, with x and y from the aim, and z from the host's top. The line of flight crosses x = y = 0 at z = 2.95.", "cell": [[10.872, 10.872, 0.0], [-10.872, 10.872, 0.0], [0.0, 0.0, 24.9]], "r²SCAN_gap_on_these_k-points_eV": 1.62, "atoms": ["F 2.35 4.18 0.98", "F -0.57 1.90 0.95", "F 7.31 -1.15 0.93", "F 5.59 3.58 0.70", "F 3.17 -2.46 0.59", "F 3.06 0.68 0.53", "F 0.55 -2.65 0.39", "F 6.18 1.03 0.37", "F -2.65 3.16 0.35", "Si 3.93 -3.72 0.00", "Si 3.93 7.15 0.00", "Si 2.99 5.06 -0.19", "Si -1.25 2.70 -0.23", "F -0.99 -0.72 -0.22", "Si 6.56 -0.39 -0.23", "F -0.43 4.04 -0.53", "F 5.16 -1.08 -0.55", "Si 5.08 3.93 -0.78", "F 1.52 2.21 -0.81", "Si -0.01 -1.82 -0.85", "Si 2.65 1.06 -0.96", "Si 6.82 4.88 -2.12", "Si 1.53 -0.61 -2.14", "Si 4.31 2.19 -2.16", "Si -1.65 1.69 -2.29", "Si 7.54 -0.04 -2.31", "Si 2.16 5.37 -2.35", "Si 3.85 -3.75 -2.37", "Si 0.27 6.25 -3.48", "Si 0.16 0.77 -3.51", "Si 5.70 0.86 -3.51", "Si 2.89 -1.95 -3.52", "Si 2.99 3.55 -3.59", "Si 4.30 -0.55 -4.81", "Si 1.52 2.20 -4.83", "Si 2.91 0.82 -6.18"]}, "run_times": ["r²SCAN relaxation in VASP (176 atoms): 3,871 s on 32 vCPUs (AMD EPYC).", "single points of a free atom or molecule in VASP, in several spin states (r²SCAN) (1 atoms): 32 s on 16 vCPUs (AMD EPYC).", "a leg of a r²SCAN trajectory in VASP, 5 runs (177 atoms): 1,598 to 7,477 s each on 32 vCPUs (AMD EPYC, Intel Xeon).", "single points in VASP (r²SCAN, r²SCAN+rVV10, PBEsol, RPBE), 3 runs (176 to 177 atoms): 450 to 683 s each on 32 vCPUs (AMD EPYC).", "single points of a free atom or molecule in VASP, in several spin states (r²SCAN, r²SCAN+rVV10, PBEsol, RPBE) (1 atoms): 54 s on 16 vCPUs (AMD EPYC).", "r²SCAN relaxation in VASP, after an impact (176 atoms): 5,310 s on 32 vCPUs (AMD EPYC).", "single point in VASP (r²SCAN), 2 runs (176 atoms): 701 to 703 s each on 32 vCPUs (AMD EPYC).", "r²SCAN single point in VASP, with Bader's charges by critic2 (176 atoms): 1,008 s on 32 vCPUs (AMD EPYC)."]}